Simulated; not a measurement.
{"series": "O replaced by 2 X (7.8 per nm², or 3/2 for each (1×1) cell of the unreconstructed face), on bare anatase TiO₂(101)", "what_changes": "the halogen X", "about": "These values are gathered from the members' own records, and the series may have further members that aren't given here. A pair of members is compared in the methods that have both. The methods disagree on it if two put it in opposite orders, each by more than any stated margin, and it's otherwise too close to tell if one is within that margin. Signs are counted likewise. A percentage is null where the mean size is within the margin. Agreement between methods doesn't show that they're right.", "quantities": [{"quantity": "the mean energy of O(surface) + 2 HX(g) → 2 X(surface) + H₂O(g), in eV", "methods_and_checks": ["r²SCAN+rVV10, on the lowest structures that a search on learned potentials and DFT's relaxations found. A mean or a change counts from the starting surface. RPBE, rev-vdW-DF2 and HSE06 are single points on the r²SCAN+rVV10 structures and lattice, and of those only rev-vdW-DF2 has dispersion. The cell keeps the untreated lattice, so a modified layer can be strained. Energies have no zero-point, thermal or spin–orbit terms, and none is a barrier. These values haven't been checked against measurements."], "members": [{"member": "F", "note": "Back bonds broken in the cell, besides those of the atoms that were exchanged: 1. Added atoms that lie beneath a neighbour: 6. Atoms other than H, N, O, S and halogens that lie over 1.2 Å from the starting places that they best match: 1 Ti (up to 3.2 Å; 1 lifted by over 1.5 Å, and at most 3.2).", "r²SCAN+rVV10": -1.3, "RPBE": -0.95, "rev-vdW-DF2": -1.11, "HSE06": -1.09}, {"member": "Cl", "note": "Back bonds broken in the cell, besides those of the atoms that were exchanged: 12. Added atoms that lie beneath a neighbour: 6. Atoms other than H, N, O, S and halogens that lie over 1.2 Å from the starting places that they best match: 6 Ti (up to 4.8 Å; 6 lifted by over 1.5 Å, and at most 4.0). New bonds among the surface's own atoms: 12 Ti–O.", "r²SCAN+rVV10": -0.53, "RPBE": -0.12, "rev-vdW-DF2": -0.47, "HSE06": -0.29}], "agreement": {"margin": 0.03, "all methods": {"on_each_member's_sign": {"agree": 2, "disagree": 0}, "on_each_pair's_order": {"agree": 1, "disagree": 0}}, "RPBE against r²SCAN+rVV10": {"on_each_member's_sign": {"agree": 2, "disagree": 0}, "on_each_pair's_order": {"agree": 1, "disagree": 0}, "mean_difference": 0.38, "mean_absolute_difference_as_percent_of_the_mean_size": 41.5, "mean_absolute_difference_in_changes_between_members_as_percent_of_their_mean_size": 7.8}, "rev-vdW-DF2 against r²SCAN+rVV10": {"on_each_member's_sign": {"agree": 2, "disagree": 0}, "on_each_pair's_order": {"agree": 1, "disagree": 0}, "mean_difference": 0.125, "mean_absolute_difference_as_percent_of_the_mean_size": 13.7, "mean_absolute_difference_in_changes_between_members_as_percent_of_their_mean_size": 16.9}, "HSE06 against r²SCAN+rVV10": {"on_each_member's_sign": {"agree": 2, "disagree": 0}, "on_each_pair's_order": {"agree": 1, "disagree": 0}, "mean_difference": 0.225, "mean_absolute_difference_as_percent_of_the_mean_size": 24.6, "mean_absolute_difference_in_changes_between_members_as_percent_of_their_mean_size": 3.9}}}, {"quantity": "the rise of the vacuum level over the slab's inside, in eV", "methods_and_checks": ["r²SCAN+rVV10, on the lowest structures that a search on learned potentials and DFT's relaxations found. A mean or a change counts from the starting surface. RPBE, rev-vdW-DF2 and HSE06 are single points on the r²SCAN+rVV10 structures and lattice, and of those only rev-vdW-DF2 has dispersion. The cell keeps the untreated lattice, so a modified layer can be strained. Energies have no zero-point, thermal or spin–orbit terms, and none is a barrier. These values haven't been checked against measurements. A rebuilt layer's shift of levels depends on the structure that its search ended in, which all the methods share. In 76 such layers a second search moved it by a mean 22% (0.24 eV) in r²SCAN+rVV10, and by up to 2 eV, with a change of sign. It moved 78 plain overlayers' shifts by a mean 4%, and seven of those by 0.05 to 0.5 eV."], "members": [{"member": "F", "r²SCAN+rVV10": 1.84, "RPBE": 1.77, "rev-vdW-DF2": 1.72, "HSE06": 1.98}, {"member": "Cl", "r²SCAN+rVV10": 1.42, "RPBE": 1.42, "rev-vdW-DF2": 1.24, "HSE06": 1.51}], "agreement": {"margin": 0.03, "all methods": {"on_each_member's_sign": {"agree": 2, "disagree": 0}, "on_each_pair's_order": {"agree": 1, "disagree": 0}}, "RPBE against r²SCAN+rVV10": {"on_each_member's_sign": {"agree": 2, "disagree": 0}, "on_each_pair's_order": {"agree": 1, "disagree": 0}, "mean_difference": -0.035, "mean_absolute_difference_as_percent_of_the_mean_size": 2.1, "mean_absolute_difference_in_changes_between_members_as_percent_of_their_mean_size": 16.7}, "rev-vdW-DF2 against r²SCAN+rVV10": {"on_each_member's_sign": {"agree": 2, "disagree": 0}, "on_each_pair's_order": {"agree": 1, "disagree": 0}, "mean_difference": -0.15, "mean_absolute_difference_as_percent_of_the_mean_size": 9.2, "mean_absolute_difference_in_changes_between_members_as_percent_of_their_mean_size": 14.3}, "HSE06 against r²SCAN+rVV10": {"on_each_member's_sign": {"agree": 2, "disagree": 0}, "on_each_pair's_order": {"agree": 1, "disagree": 0}, "mean_difference": 0.115, "mean_absolute_difference_as_percent_of_the_mean_size": 7.1, "mean_absolute_difference_in_changes_between_members_as_percent_of_their_mean_size": 11.9}}}, {"quantity": "the energy to take off TiX₄(g), in eV", "methods_and_checks": ["r²SCAN+rVV10. Each value is one local removal from the lowest structure that a search found, with ligands from within 5 Å. What stays behind was only relaxed, so a value is an upper bound, and can jump by several eV between members with the atom that was within reach and how well its hole heals. All the methods share those structures, so their agreement doesn't make such a jump a trend in etching. None has been checked against a measurement. RPBE, rev-vdW-DF2 and HSE06 are single points on the r²SCAN+rVV10 structures and lattice, and of those only rev-vdW-DF2 has dispersion. The cell keeps the untreated lattice, so a modified layer can be strained. Energies have no zero-point, thermal or spin–orbit terms, and none is a barrier."], "members": [{"member": "F", "note": "Bonds cut: 3 Ti–F. It had 4 of its 4 ligands already.", "r²SCAN+rVV10": 1.57, "RPBE": 0.0, "rev-vdW-DF2": 1.06, "HSE06": 0.78}, {"member": "Cl", "note": "Bonds cut: 4 Ti–O and 3 Ti–Cl. It had 2 of its 4 ligands, and took 2 from other atoms.", "r²SCAN+rVV10": 2.68, "RPBE": 0.08, "rev-vdW-DF2": 2.36, "HSE06": 1.24}], "agreement": {"margin": 0.03, "all methods": {"on_each_member's_sign": {"agree": 1, "disagree": 0, "too_close_to_tell": 1}, "on_each_pair's_order": {"agree": 1, "disagree": 0}}, "RPBE against r²SCAN+rVV10": {"on_each_member's_sign": {"agree": 1, "disagree": 0, "too_close_to_tell": 1}, "on_each_pair's_order": {"agree": 1, "disagree": 0}, "mean_difference": -2.08, "mean_absolute_difference_as_percent_of_the_mean_size": 98.1, "mean_absolute_difference_in_changes_between_members_as_percent_of_their_mean_size": 92.8}, "rev-vdW-DF2 against r²SCAN+rVV10": {"on_each_member's_sign": {"agree": 2, "disagree": 0}, "on_each_pair's_order": {"agree": 1, "disagree": 0}, "mean_difference": -0.415, "mean_absolute_difference_as_percent_of_the_mean_size": 19.5, "mean_absolute_difference_in_changes_between_members_as_percent_of_their_mean_size": 17.1}, "HSE06 against r²SCAN+rVV10": {"on_each_member's_sign": {"agree": 2, "disagree": 0}, "on_each_pair's_order": {"agree": 1, "disagree": 0}, "mean_difference": -1.12, "mean_absolute_difference_as_percent_of_the_mean_size": 52.5, "mean_absolute_difference_in_changes_between_members_as_percent_of_their_mean_size": 58.6}}}]}